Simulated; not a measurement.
{"subject": "a clean grain boundary", "material": "TiN (rock salt)", "boundary": "Σ3 (771)/(113)[1-10] asymmetric tilt boundary", "method": "Plane-wave PAW DFT in our DFT code, at 0 K, without vibrations or spin–orbit coupling. The cell is a periodic bicrystal of 122 atoms, with two equivalent boundaries about 13 Å apart. r²SCAN relaxed its atoms (to 0.01 eV/Å, from a shaken start in place of the program's test for saddles) and its third vector, with the other two held at r²SCAN's bulk lattice. The boundary's energy is the bicrystal's excess over the perfect crystal, on the same k-points in the plane. The work of separation is the energy to part one boundary into two faces in 2 times its repeat, so it has no plastic work and no larger reconstruction. The faces are as the cut leaves them, and may keep part of the boundary. They may also be rough, or rebuild within that repeat as they relax. r²SCAN relaxed the faces on a coarser mesh, and their energy is on one as fine as the bicrystal's. Wherever its k-points in the plane aren't the bicrystal's, the work counts from a further single point of the bicrystal on them. The values in PBEsol and RPBE are single points on r²SCAN's structures, scaled evenly to each method's own bulk volume. The bicrystal's mesh has 80 k-points, a Gaussian smearing of 0.15 eV is extrapolated to none, and the smooth cutoff's middle is 510 eV in r²SCAN, 480 eV in PBEsol and 480 eV in RPBE. The search for lower electronic states was on for these energies.", "search": "Potentials only proposed the structures. 1,313 trials, many with annealing, varied the grains' slide and the boundary's number of atoms, in repeats of up to 2 coincidence cells, at the crystal's own composition. Most ran on the learned potential NEP89, and the learned potential PET-MAD ranked the best. The first two searches, which were independent, ended on the same energy. r²SCAN relaxed 4 candidates, and this is the lowest that ended soundly, or the simplest within 0.003 J/m² plus 0.7% of it. The cut is the weaker in r²SCAN of the two weakest that the potential found in 768 trials, in the boundary's own repeat and a larger one. It tried flat and wavy cuts, and others from annealing which side each atom goes to, on a fitted count of broken bonds.", "lab_check": "Our energies of conducting compounds' boundaries have no lab check, as we found no usable measurement.", "our_tests": "These are of samples from all our crystals. Of 62 boundaries searched again, about three times as long and from other seeds, 4 fell by 3 to 5% in energy and no other by over 1%. In 30, grains 1.7 times as thick changed the energy by 1.3% on average (at most 6.5%), and the excess volume by 0.03 Å (10% of its mean). Relaxing 13 again, with no symmetry and the program's own tolerances and test for saddles, left 12 within 0.5%, while one grain of the other transformed. On six, VASP's r²SCAN was within 3% of our DFT code's in the work of separation, and in the energy within 4%, or 0.003 J/m² for a twin of 0.02.", "doubts": ["Its work of separation is an upper bound, as a larger repeat or a further search may find a weaker cut."], "geometry": {"disorientation_deg": 60, "lower_grain's_directions": {"x": "[1-10]", "y": "[1 1 -14]"}, "r²SCAN_lattice_constants_A": [4.232, 4.232, 4.232], "in_series": ["the misorientation of the (111) twin, on other planes through [1-10], at 29.5° (the plane's inclination to (111))"]}, "boundary_energy_J_m2": {"r²SCAN": 1.62, "PBEsol": 1.718, "RPBE": 1.382}, "work_of_separation_J_m2": {"r²SCAN": 3.95, "PBEsol": 4.07, "RPBE": 2.94}, "agreement": "The methods agree on the sign of the boundary's energy, and span 21% of r²SCAN's value. The methods agree on the sign of the work of separation, and span 29% of r²SCAN's value.", "r²SCAN_plain_faces": {"about": "r²SCAN relaxed the perfect crystal's slab, 14 Å thick or more and in its smallest repeat, at the flat cut on this plane that the potential found weakest. Where the grains' planes differ, it's the mean of their two slabs. The work to those faces is the work of that cleaving less the boundary's energy.", "work_of_cleaving_the_perfect_crystal_J_m2": 5.64, "work_of_separation_to_those_faces_J_m2": 4.02}, "r²SCAN_form": {"about": "A bond joins unlike atoms within 2.64 Å, so any between like atoms go uncounted. An atom is disturbed if its nearest shells, of twelve or more atoms, lie, as a root mean square, over a tenth of the shortest bond from their places in either grain. A hole's radius is the distance from its middle to the nearest nucleus. Counts are for one boundary.", "excess_volume_A3_per_A2": 0.4, "repeat_in_coincidence_cells": 1, "repeat's_area_A2": 44.6, "the_boundary's_plane_is": "no mirror or glide plane", "disturbed_atoms_per_nm2": 51.6, "net_bonds_missing_per_nm2": 13.5, "bonds_cut_in_separation_per_nm2": 22.4, "shortest_distances_A": {"bicrystal": {"N–N": 2.57, "N–Ti": 1.97, "Ti–Ti": 2.88}, "bulk": {"N–N": 2.99, "N–Ti": 2.12, "Ti–Ti": 2.99}}, "roomiest_hole's_radius_A": {"bicrystal": 2.01, "bulk": 1.83}}, "r²SCAN_sites": {"about": "The 12 most disturbed of the boundary's unlike sites, and then the bulk's.", "columns": ["element", "height_over_the_boundary_A", "in_each_repeat", "bonds", "shortest_bond_A", "mean_bond_A", "voronoi_volume_A3", "bader_charge_e"], "rows": [["N", -0.14, 1, 4, 1.97, 2.01, 11.5, -1.6], ["Ti", -0.74, 1, 6, 2.12, 2.16, 10.2, 1.66], ["Ti", 0.51, 1, 6, 2.14, 2.15, 10.2, 1.67], ["Ti", 1.75, 1, 5, 2.12, 2.13, 11.6, 1.47], ["N", -0.08, 1, 6, 2.07, 2.14, 9.7, -1.84], ["Ti", -2.05, 1, 5, 2.05, 2.09, 10.8, 1.59], ["N", 0.25, 1, 6, 2.05, 2.12, 9.4, -1.83], ["Ti", 0.02, 1, 4, 1.97, 2.06, 12.4, 1.5], ["N", -1.85, 1, 4, 1.97, 2.03, 12.1, -1.62], ["Ti", 1.68, 1, 6, 2.0, 2.11, 9.4, 1.97], ["Ti", -1.49, 1, 6, 1.97, 2.11, 9.4, 2.0], ["N", 2.45, 1, 5, 2.08, 2.09, 11.0, -1.74], ["Ti", "bulk", null, 6, 2.12, 2.12, 9.5, 1.83], ["N", "bulk", null, 6, 2.12, 2.12, 9.5, -1.83]]}, "r²SCAN_other_forms": [{"repeat_in_coincidence_cells": 1, "boundary_energy_J_m2": 1.625, "excess_volume_A3_per_A2": 0.39}, {"repeat_in_coincidence_cells": 1, "boundary_energy_J_m2": 1.65, "excess_volume_A3_per_A2": 0.44}], "r²SCAN_structure": {"about": "The relaxed bicrystal, in Cartesian Å. One boundary lies at z = 13.37, and the other at about 2.", "cell": [[2.993, 0.0, 0.0], [-1.496, 14.888, 0.0], [0.0, -7.517, 26.739]], "atoms": ["Ti 1.50 11.52 0.02", "N 0.00 10.07 0.49", "N 1.50 5.16 0.50", "Ti 1.50 8.79 1.07", "Ti 0.00 3.76 1.19", "N 0.00 1.60 1.45", "Ti 1.50 14.31 1.68", "N 0.00 7.45 1.78", "N 1.50 12.35 1.84", "Ti 1.50 5.99 2.44", "N 1.50 3.82 2.72", "Ti 1.50 1.72 2.85", "N 1.50 -0.41 3.04", "Ti 0.00 12.13 3.19", "N 0.00 10.20 3.55", "Ti 0.00 8.16 3.75", "N 0.00 6.00 3.98", "Ti 0.00 3.93 4.18", "N 0.00 1.82 4.37", "Ti 0.00 -0.29 4.54", "N 1.50 12.46 4.71", "Ti 1.50 10.36 4.95", "N 1.50 8.27 5.18", "Ti 1.50 6.18 5.40", "N 1.50 4.07 5.65", "Ti 1.50 1.95 5.87", "N 1.50 -0.16 6.04", "Ti 0.00 12.62 6.23", "N 0.00 10.53 6.46", "Ti 0.00 8.43 6.66", "N 0.00 6.32 6.91", "Ti 0.00 4.20 7.13", "N 0.00 2.11 7.35", "Ti 0.00 0.00 7.54", "N 0.00 -2.11 7.72", "Ti 1.50 10.68 7.95", "N 1.50 8.57 8.16", "Ti 1.50 6.46 8.42", "N 1.50 4.36 8.61", "Ti 1.50 2.27 8.84", "N 1.50 0.16 9.03", "Ti 1.50 -1.95 9.20", "N 0.00 10.82 9.42", "Ti 0.00 8.71 9.67", "N 0.00 6.62 9.89", "Ti 0.00 4.53 10.12", "N 0.00 2.42 10.37", "Ti 0.00 0.29 10.53", "N 0.00 -1.82 10.71", "Ti 1.50 10.96 10.89", "N 1.50 8.88 11.10", "Ti 1.50 6.73 11.32", "N 1.50 4.69 11.52", "Ti 1.50 2.76 11.88", "N 1.50 0.41 12.03", "Ti 1.50 -1.72 12.22", "N 0.00 11.07 12.35", "Ti 0.00 8.90 12.63", "N 0.00 2.54 13.23", "N 1.50 7.44 13.29", "Ti 0.00 0.57 13.39", "N 0.00 -1.60 13.62", "Ti 0.00 -3.76 13.88", "Ti 0.00 6.09 14.00", "N 0.00 9.73 14.58", "N 1.50 4.81 14.59", "Ti 0.00 3.37 15.05", "Ti 1.50 -1.53 15.12", "Ti 1.50 8.38 15.14", "N 0.00 7.03 15.80", "N 1.50 2.14 15.82", "N 0.00 -2.90 15.84", "Ti 1.50 -4.24 16.44", "Ti 0.00 0.81 16.44", "Ti 1.50 5.68 16.50", "N 1.50 -0.59 17.02", "N 1.50 9.31 17.08", "N 0.00 4.35 17.09", "Ti 0.00 -1.94 17.67", "Ti 1.50 3.02 17.72", "Ti 0.00 7.95 17.74", "N 0.00 1.65 18.33", "N 1.50 -3.31 18.34", "N 1.50 6.61 18.38", "Ti 1.50 0.30 18.96", "Ti 0.00 5.27 19.02", "Ti 0.00 -4.66 19.02", "N 0.00 -1.06 19.60", "N 0.00 8.87 19.64", "N 1.50 3.92 19.65", "Ti 0.00 2.55 20.25", "Ti 1.50 -2.41 20.27", "Ti 1.50 7.52 20.27", "N 1.50 1.19 20.88", "N 0.00 -3.76 20.91", "N 0.00 6.18 20.93", "Ti 0.00 -0.15 21.54", "Ti 1.50 -5.10 21.54", "Ti 1.50 4.82 21.56", "N 0.00 3.45 22.16", "N 1.50 -1.50 22.17", "N 1.50 8.43 22.21", "Ti 0.00 -2.86 22.79", "Ti 1.50 2.10 22.79", "Ti 0.00 7.07 22.85", "N 0.00 0.76 23.43", "N 1.50 -4.21 23.47", "N 1.50 5.72 23.48", "Ti 1.50 -0.58 24.07", "Ti 0.00 4.35 24.09", "Ti 0.00 -5.58 24.14", "N 1.50 3.02 24.72", "N 0.00 -1.94 24.73", "N 1.50 -6.92 24.79", "Ti 0.00 1.69 25.31", "Ti 1.50 6.56 25.37", "Ti 1.50 -3.28 25.38", "N 0.00 -4.62 25.97", "N 0.00 5.23 25.99", "N 1.50 0.34 26.01", "Ti 0.00 -1.01 26.68", "Ti 1.50 -5.99 26.69"]}, "notes_on_the_results": {"doubts": ["In r²SCAN, PBEsol and RPBE the cleaved cell is spin-polarised."]}, "run_times": ["search for the boundary's low forms, on the learned potential NEP89 (in LAMMPS) and the learned potential PET-MAD, 2 runs: 846 to 1,299 s each on 16 vCPUs (AMD EPYC, Intel Xeon).", "r²SCAN relaxation of the bulk, in our DFT code (2 atoms): 16 s on 16 vCPUs (AMD EPYC).", "r²SCAN relaxation of one form of the boundary, with single points of it and of the perfect crystal, in our DFT code, 3 runs (122 to 126 atoms): 592 to 680 s each on 16 vCPUs (AMD EPYC, Intel Xeon, Intel Xeon 6975P-C).", "r²SCAN relaxation of one form of the boundary, with single points of it and of the perfect crystal, in our DFT code (248 atoms): 1,087 s on 32 vCPUs (Intel Xeon).", "r²SCAN single points of the bicrystal and the perfect crystal, in our DFT code (122 atoms): 3,665 s on 32 vCPUs (AMD EPYC 9755).", "search for the weakest cut, on the learned potential PET-MAD, 2 runs (122 to 244 atoms): 45 to 397 s each on 16 vCPUs (AMD EPYC, Intel Xeon).", "r²SCAN relaxation and single point of the cleaved cell, in our DFT code, 2 runs (122 atoms): 8,765 to 12,622 s each on 32 vCPUs (AMD EPYC 9755).", "search for the weakest cut, by annealing on broken bonds and then on the learned potential PET-MAD, 2 runs (122 to 244 atoms): 170 to 470 s each on 16 vCPUs (AMD EPYC).", "r²SCAN relaxation and single point of the cleaved cell, in our DFT code, 2 runs (244 atoms): 321 to 506 s each on one H100.", "r²SCAN single point of the bicrystal, on the k-points of its wider cleaved cell, in our DFT code (122 atoms): 89 s on one H100.", "PBEsol relaxation of the bulk, in our DFT code (2 atoms): 14 s on 16 vCPUs (AMD EPYC).", "PBEsol single points of the bicrystal and the perfect crystal, in our DFT code (122 atoms): 58 s on one H100.", "PBEsol single point of the cleaved cell, in our DFT code (244 atoms): 109 s on one H100.", "PBEsol single point of the bicrystal, on the k-points of its wider cleaved cell, in our DFT code (122 atoms): 45 s on one H100.", "RPBE relaxation of the bulk, in our DFT code (2 atoms): 17 s on 16 vCPUs (AMD EPYC).", "RPBE single points of the bicrystal and the perfect crystal, in our DFT code (122 atoms): 60 s on one H100.", "RPBE single point of the cleaved cell, in our DFT code (244 atoms): 95 s on one H100.", "RPBE single point of the bicrystal, on the k-points of its wider cleaved cell, in our DFT code (122 atoms): 54 s on one H100.", "r²SCAN single points of the bicrystal and the perfect crystal, in our DFT code, 2 runs (124 to 126 atoms): 163 to 187 s each on one H100.", "search for the perfect crystal's weakest flat cut, on the learned potential PET-MAD (66 atoms): 33 s on 8 vCPUs (AMD EPYC).", "r²SCAN relaxation and single point of the cleaved cell, in our DFT code (66 atoms): 4,278 s on 16 vCPUs (Intel Xeon).", "r²SCAN relaxation and single point of the cleaved cell, in our DFT code (22 atoms): 2,329 s on 8 vCPUs (Intel Xeon)."]}